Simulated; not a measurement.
{"formula": "Zr4NiBi2", "space_group": "I4/mcm", "property": "Bader charges", "method": {"name": "r²SCAN, with Bader's analysis of the density", "program": "our DFT code", "known_error": "In our tests on over 100 crystals, our DFT code's and VASP's mean charges of an element differed by 0.01 e in the median, and by about 0.3 e at most, in perchlorates, where our DFT code's match a calculation with all the electrons."}, "notes": ["A Bader charge is not an oxidation state: in a salt it's usually smaller, and in an alloy it also counts how the atoms share the space.", "Our own script averages the atoms' charges, and gives any maximum of the density on a bond between two like atoms of a non-metal or metalloid to those atoms.", "Electrons between the atoms, as in an electride, count as an atom's unless the density has a maximum there.", "The values leave out spin–orbit coupling."], "structure": {"cell": {"a": 11.217, "c": 5.139}, "sites": [["Zr", "16k", 0.0821, 0.1998, 0], ["Ni", "4a", 0, 0, 0.25], ["Bi", "8h", 0.1417, 0.6417, 0]], "relaxed_in": "r²SCAN", "starting_structure": "a guess, made by putting other elements into another crystal's structure, and relaxing or resizing it with learned potentials"}, "values": {"mean_charges_e": {"Zr": 1.06, "Ni": -1.67, "Bi": -1.29}, "mean_basin_volumes_Å3": {"Zr": 17.5, "Ni": 18.4, "Bi": 36.6}}, "ground_state": {"method": "r²SCAN", "program": "our DFT code", "energy_above_hull_meV_per_atom": 57, "magnetic_order": "none"}, "run_times": {"this_property": ["Our DFT code, r²SCAN single point with Bader charges (14 atoms, 320 k-points): 57 s on 4 vCPUs (AMD EPYC)."]}}